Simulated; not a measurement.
{"material": "Pmn2₁ Cu₂MgSiS₄(010) on I-42d AgGaTe₂(103)", "family": "junctions of semiconductors and insulators", "design": {"substrate": "AgGaTe2", "film": "Cu2MgSiS4", "fit": 1}, "method": "One abrupt interface between two stoichiometric slabs in vacuum, at 0 K, with the film strained to the substrate. Each crystal was relaxed beforehand in r²SCAN+rVV10 in VASP. The learned potential PET-MAD ranked its faces and endings, and with D3 chose the arrangement, and but for a ferromagnet set the film's thinning and inner displacements and each slab's far face, which DFT holds as they are. r²SCAN+rVV10 in our DFT code (PAW, 480 eV, dipole correction) relaxed up to 6 Å on each side of the interface, and the same atoms of each slab alone, for up to three pairs of endings. The values are those of the pair with the highest work of separation less what its two cuts cost in the potential. Band edges are those of the unstrained bulk crystals in HSE06, plus any spin–orbit shift from r²SCAN in VASP, lined up by the atoms' potentials in each slab's middle, and followed to the interface along any field there.", "check_against_measurements": {"summary": "The valence offsets were compared with published measurements on 103 pairs, whatever face was measured, and the conduction offsets on 40, many of them derived from measured gaps. They were 0.91 and 0.93 eV off (root mean square). Half of the valence offsets were within 0.38 eV, but 19 missed by over 1 eV, and the worst by 3.9 eV. Sorted afterwards, those with a face that is said to be made neutral by a partly filled plane, or with a warning of a field, did no better than predicting no change, and those with a gap of over 6 eV were about 1.2 eV off. The work and the dipole are unchecked. About a fifth of the library was added after this comparison: most of its magnets, ordered alloys and semimetals, every crystal of over 24 atoms, and those with Pr, Nd or a noble gas.", "properties": {"valence offset": {"bar": "missed, with a mean error in a change of 0.92 eV, against a bar of 0.35 and 1.76 for predicting no change", "least_change_taken_as_resolved": "0.95 eV"}, "conduction offset": {"bar": "missed, with a mean error in a change of 0.70 eV, against a bar of 0.35 and 1.42 for predicting no change", "least_change_taken_as_resolved": "0.95 eV"}}}, "known_limit": "Where a line on other endings gives only their values, their warnings weren't printed. Such an ending may have a field, charge in its bands, next to no gap or rearranged atoms, as about half of those in a test of junctions did. Our DFT code often warns that a k-mesh, which is shifted off Γ, lacks the crystal's symmetry. For 107 bulk crystals with that warning, the HSE06 gaps were within 0.1 eV of VASP's. Its effect on the slabs is untested.", "warnings": ["Nothing tests whether the two crystals would react, or whether this interface could be grown. Other faces, endings or oxygen contents can give very different values."], "caution": "Some of these results are doubtful; see the notes after them.", "substrate": {"formula": "AgGaTe2", "space_group": "I-42d", "lattice_lengths_A": [6.32, 6.32, 12.068], "face": "(103)", "cells_in_the_ending": 1, "outer_planes_before_relaxing": "Ag, Te at 0.4 Å, Ag at 0.8 Å, Te at 1.2 Å", "hse06_gap_eV": 1.06, "spin_orbit_coupling_included": true, "bare_ionisation_energy_eV": 5.29, "bare_electron_affinity_eV": 4.23}, "film": {"formula": "Cu2MgSiS4", "space_group": "Pmn2_1", "lattice_lengths_A": [7.507, 6.385, 6.154], "face": "(010)", "cells_in_the_ending": 1, "outer_planes_before_relaxing": "Cu₂S₂, MgSiS at 1.0 Å, S at 1.3 Å", "hse06_gap_eV": 3.11, "spin_orbit_coupling_included": true, "bare_ionisation_energy_eV": 6.0, "bare_electron_affinity_eV": 2.9}, "fit": "3 cells of Cu₂MgSiS₄(010) on 2 of AgGaTe₂(103), with [001] along [010], in 142.0 Å² and 256 atoms; the film is strained by +2.7% and −0.2% in the plane and −0.9% along its normal", "values": {"valence_offset_eV": -0.72, "conduction_offset_eV": 1.33, "work_of_separation_J_per_m2": 0.26, "shortest_distance_across_A": 2.55, "interface_dipole_eV": -0.0, "alignment": "straddling (type I), with the lower conduction edge in AgGaTe₂ and the higher valence edge in AgGaTe₂"}, "standard_errors": {}, "definitions": {"valence_offset_eV": "The film's valence edge less the substrate's.", "conduction_offset_eV": "The film's conduction edge less the substrate's.", "work_of_separation_J_per_m2": "The energy to part the interface into two relaxed slabs, with the film still strained.", "shortest_distance_across_A": "The shortest distance between an atom of the substrate and one of the film.", "interface_dipole_eV": "How far joining raises the film's levels against the substrate's, from where a common vacuum level puts them."}, "search": ["the learned potential PET-MAD, with D3's dispersion, relaxed 32 placings of 2 pairs of endings, and has a work of separation of 0.28 J/m² for this one", "AgGaTe₂ ends, before relaxing and in one cell of its face, in Ag, Te at 0.4 Å, Ag at 0.8 Å, Te at 1.2 Å", "Cu₂MgSiS₄ ends, before relaxing and in one cell of its face, in Cu₂S₂, MgSiS at 1.0 Å, S at 1.3 Å"], "other_endings": ["in the same DFT with AgGaTe₂ ending in Te, Ga at 0.5 Å, Te at 0.9 Å, Ga at 1.3 Å, which ranks 0.04 J/m² behind: valence offset −0.39 eV, conduction offset +1.66 eV, dipole +0.00 eV and work of separation 0.22 J/m²"], "bonding": "shortest distance across 2.55 Å (S–Ag, the film's atom first); contacts within 1.17 times their covalent radii and 0.7 Å of both atoms' shortest: S–Ag 1.4 per nm² at 2.55–2.61 Å, Cu–Te 1.4 per nm² at 2.63–2.66 Å, Cu–Ag 0.7 per nm² at 2.85 Å", "structure": {"cell_A": [[6.32, 0.0, 0.0], [0.0, 22.474, 0.0], [0.0, 0.0, 56.0]], "symbols": "Te Ga Te Ga Te Ag Te Ag Te Ga Te Ga Te Ag Te Ag Te Ga Te Ga Te Ag Te Ag Te Ga Te Ga Te Ag Te Ag Te Ga Te Ga Te Ag Te Ag Te Ga Te Ga Te Ag Te Ag Te Ga Te Ga Te Ag Te Ag Te Ga Te Ga Te Ag Te Ag Te Ga Te Ga Te Ag Te Ag Te Ga Te Ga Te Ag Te Ag Te Ga Te Ga Te Ag Te Ag Te Ga Te Ga Te Ag Te Ag Te Ga Te Ga Te Ag Te Ag Te Ga Te Ga Te Ag Te Ag S S Cu Cu S Si Mg S S Mg Si S Cu Cu S S S S Cu Cu S Si Mg S S Mg Si S Cu Cu S S S S Cu Cu S Si Mg S S Mg Si S Cu Cu S S S S Cu Cu S Si Mg S S Mg Si S Cu Cu S S S S Cu Cu S Si Mg S S Mg Si S Cu Cu S S S S Cu Cu S Si Mg S S Mg Si S Cu Cu S S S S Cu Cu S Si Mg S S Mg Si S Cu Cu S S S S Cu Cu S Si Mg S S Mg Si S Cu Cu S S S S Cu Cu S Si Mg S S Mg Si S Cu Cu S S", "substrate_atoms": 112, "positions_from_the_learned_potential_A": [[4.62, 5.27, 6.73], [5.81, 3.59, 8.06], [4.86, 1.16, 7.71], [2.79, 10.48, 9.04], [1.49, 8.27, 8.78], [3.33, 6.12, 9.01], [1.51, 3.96, 9.66], [3.23, 1.78, 9.92], [4.86, 10.76, 10.52], [0.02, 8.57, 10.93], [4.81, 6.49, 11.35], [0.02, 4.38, 11.79], [4.73, 2.35, 12.23], [0.0, 0.1, 12.64], [1.47, 9.2, 13.06], [3.16, 7.05, 13.49], [1.58, 4.82, 13.85], [3.16, 2.77, 14.33], [1.69, 0.63, 14.76], [0.0, 9.72, 15.18], [4.74, 7.67, 15.67], [0.0, 5.43, 16.03], [4.63, 3.29, 16.46], [0.0, 1.15, 16.88], [1.58, 10.15, 17.24], [3.16, 8.1, 17.73], [1.69, 5.96, 18.15], [3.16, 3.81, 18.58], [1.58, 1.77, 19.06], [0.0, 10.77, 19.42], [4.63, 8.62, 19.85], [0.0, 6.48, 20.27], [4.74, 4.24, 20.64], [0.0, 2.19, 21.12], [4.85, 0.05, 21.55], [3.16, 9.15, 21.97], [1.58, 7.1, 22.45], [3.16, 4.86, 22.82], [1.47, 2.72, 23.24], [3.16, 0.57, 23.67], [4.74, 9.57, 24.03], [0.0, 7.53, 24.51], [4.85, 5.38, 24.94], [0.12, 3.3, 25.41], [4.88, 1.18, 25.74], [2.89, 10.17, 26.04], [1.5, 7.89, 26.68], [3.73, 5.94, 27.44], [1.91, 3.72, 27.34], [3.45, 1.55, 27.88], [4.65, 10.71, 28.16], [5.89, 8.45, 28.32], [4.85, 6.74, 29.84], [6.2, 4.56, 28.99], [4.94, 2.29, 29.88], [0.96, 1.1, 30.64], [1.46, 16.5, 6.73], [2.65, 14.82, 8.06], [1.7, 12.4, 7.71], [5.95, 21.71, 9.04], [4.65, 19.51, 8.78], [0.17, 17.35, 9.01], [4.66, 15.2, 9.66], [0.07, 13.02, 9.92], [1.7, 22.0, 10.52], [3.18, 19.8, 10.93], [1.65, 17.73, 11.35], [3.18, 15.62, 11.79], [1.57, 13.58, 12.23], [3.16, 11.34, 12.64], [4.63, 20.43, 13.06], [0.0, 18.29, 13.49], [4.74, 16.05, 13.85], [0.0, 14.01, 14.33], [4.85, 11.86, 14.76], [3.16, 20.96, 15.18], [1.58, 18.91, 15.67], [3.16, 16.67, 16.03], [1.47, 14.53, 16.46], [3.16, 12.39, 16.88], [4.74, 21.39, 17.24], [6.32, 19.34, 17.73], [4.85, 17.19, 18.15], [0.0, 15.05, 18.58], [4.74, 13.0, 19.06], [3.16, 22.0, 19.42], [1.47, 19.86, 19.85], [3.16, 17.72, 20.27], [1.58, 15.48, 20.64], [3.16, 13.43, 21.12], [1.69, 11.29, 21.55], [0.0, 20.38, 21.97], [4.74, 18.33, 22.45], [0.0, 16.1, 22.82], [4.63, 13.95, 23.24], [0.0, 11.81, 23.67], [1.58, 20.81, 24.03], [3.16, 18.76, 24.51], [1.69, 16.62, 24.94], [3.15, 14.49, 25.36], [1.46, 12.51, 25.86], [0.08, 21.42, 26.33], [4.69, 19.21, 26.62], [0.12, 16.93, 27.21], [4.49, 14.96, 27.56], [6.12, 12.91, 27.88], [1.79, 22.04, 28.46], [2.71, 19.63, 28.23], [1.18, 18.1, 29.47], [2.23, 15.57, 29.22], [0.89, 13.3, 30.16], [3.12, 11.65, 30.15], [6.17, 12.8, 49.26], [6.17, 8.75, 49.27], [1.96, 12.69, 48.6], [1.96, 8.86, 48.61], [3.25, 14.52, 48.41], [5.44, 14.52, 48.26], [5.47, 10.78, 48.06], [2.95, 10.77, 47.98], [6.07, 14.52, 46.19], [2.24, 14.52, 46.13], [2.27, 10.78, 45.94], [0.13, 10.78, 45.81], [5.37, 12.67, 45.05], [5.37, 8.88, 45.05], [3.08, 12.51, 44.95], [3.08, 9.05, 44.95], [6.23, 12.8, 42.9], [6.23, 8.75, 42.9], [2.21, 12.63, 42.81], [2.21, 8.92, 42.82], [3.29, 14.52, 42.01], [5.44, 14.52, 41.89], [5.42, 10.77, 41.73], [2.94, 10.78, 41.67], [6.1, 14.52, 39.86], [2.26, 14.52, 39.8], [2.28, 10.78, 39.64], [0.13, 10.78, 39.52], [5.36, 12.67, 38.71], [5.37, 8.89, 38.72], [3.07, 12.5, 38.64], [3.08, 9.05, 38.64], [6.29, 12.79, 36.58], [6.24, 8.75, 36.56], [2.27, 12.62, 36.47], [2.2, 8.86, 36.51], [3.35, 14.52, 35.74], [5.49, 14.52, 35.6], [5.5, 10.8, 35.37], [3.01, 10.71, 35.44], [6.22, 14.55, 33.57], [2.39, 14.54, 33.5], [2.47, 10.74, 33.37], [0.31, 10.81, 33.15], [5.73, 12.72, 32.28], [5.33, 9.01, 32.85], [3.43, 12.48, 32.56], [3.18, 9.08, 32.25], [6.17, 5.31, 49.26], [6.17, 1.26, 49.27], [1.96, 5.2, 48.6], [1.96, 1.36, 48.61], [3.25, 7.03, 48.41], [5.44, 7.03, 48.26], [5.47, 3.28, 48.06], [2.95, 3.28, 47.98], [6.07, 7.03, 46.19], [2.24, 7.03, 46.13], [2.27, 3.29, 45.94], [0.13, 3.29, 45.81], [5.37, 5.18, 45.05], [5.37, 1.39, 45.05], [3.08, 5.01, 44.95], [3.08, 1.56, 44.95], [6.23, 5.31, 42.9], [6.23, 1.26, 42.9], [2.21, 5.14, 42.81], [2.21, 1.43, 42.82], [3.29, 7.03, 42.01], [5.44, 7.03, 41.89], [5.42, 3.28, 41.73], [2.94, 3.28, 41.67], [6.1, 7.03, 39.86], [2.26, 7.03, 39.8], [2.28, 3.28, 39.64], [0.13, 3.29, 39.52], [5.36, 5.18, 38.71], [5.37, 1.39, 38.72], [3.07, 5.01, 38.64], [3.08, 1.56, 38.64], [6.21, 5.31, 36.57], [6.17, 1.28, 36.56], [2.18, 5.19, 36.51], [2.14, 1.44, 36.52], [3.28, 7.02, 35.64], [5.43, 7.04, 35.57], [5.28, 3.31, 35.46], [2.8, 3.3, 35.37], [6.12, 7.01, 33.53], [2.31, 7.03, 33.38], [2.07, 3.29, 33.35], [6.22, 3.32, 33.2], [5.01, 5.19, 32.76], [5.07, 1.47, 32.36], [2.86, 4.93, 32.22], [2.72, 1.46, 32.45], [6.17, 20.29, 49.26], [6.17, 16.24, 49.27], [1.96, 20.18, 48.6], [1.96, 16.35, 48.61], [3.25, 22.01, 48.41], [5.44, 22.01, 48.26], [5.47, 18.27, 48.06], [2.95, 18.27, 47.98], [6.07, 22.02, 46.19], [2.24, 22.01, 46.13], [2.27, 18.27, 45.94], [0.13, 18.27, 45.81], [5.37, 20.16, 45.05], [5.37, 16.38, 45.05], [3.08, 20.0, 44.95], [3.08, 16.54, 44.95], [6.23, 20.29, 42.9], [6.23, 16.24, 42.9], [2.21, 20.13, 42.81], [2.21, 16.41, 42.82], [3.29, 22.01, 42.01], [5.44, 22.01, 41.89], [5.42, 18.27, 41.73], [2.94, 18.27, 41.67], [6.1, 22.01, 39.86], [2.26, 22.01, 39.8], [2.28, 18.27, 39.64], [0.13, 18.27, 39.52], [5.36, 20.16, 38.71], [5.37, 16.38, 38.72], [3.07, 19.99, 38.64], [3.08, 16.54, 38.64], [6.2, 20.31, 36.53], [6.27, 16.26, 36.59], [2.17, 20.11, 36.49], [2.24, 16.4, 36.48], [3.22, 22.02, 35.77], [5.35, 22.04, 35.56], [5.41, 18.25, 35.4], [2.92, 18.27, 35.35], [5.95, 22.1, 33.49], [2.11, 21.87, 33.61], [2.31, 18.26, 33.27], [0.13, 18.28, 33.13], [5.15, 20.09, 32.9], [5.21, 16.43, 32.92], [3.02, 20.0, 32.29], [3.1, 16.53, 32.29]], "relaxed_positions_A": [[4.62, 5.27, 6.73], [5.81, 3.59, 8.06], [4.86, 1.16, 7.71], [2.79, 10.48, 9.04], [1.49, 8.27, 8.78], [3.33, 6.12, 9.01], [1.51, 3.96, 9.66], [3.23, 1.78, 9.92], [4.86, 10.76, 10.52], [0.02, 8.57, 10.93], [4.81, 6.49, 11.35], [0.02, 4.38, 11.79], [4.73, 2.35, 12.23], [0.0, 0.1, 12.64], [1.47, 9.2, 13.06], [3.16, 7.05, 13.49], [1.58, 4.82, 13.85], [3.16, 2.77, 14.33], [1.69, 0.63, 14.76], [0.0, 9.72, 15.18], [4.74, 7.67, 15.67], [0.0, 5.43, 16.03], [4.63, 3.29, 16.46], [0.0, 1.15, 16.88], [1.58, 10.15, 17.24], [3.16, 8.1, 17.73], [1.69, 5.96, 18.15], [3.16, 3.81, 18.58], [1.58, 1.77, 19.06], [0.0, 10.77, 19.42], [4.63, 8.62, 19.85], [0.0, 6.48, 20.27], [4.74, 4.24, 20.64], [0.0, 2.19, 21.12], [4.85, 0.05, 21.55], [3.16, 9.15, 21.97], [1.58, 7.1, 22.45], [3.16, 4.86, 22.82], [1.47, 2.72, 23.24], [3.16, 0.57, 23.67], [4.74, 9.57, 24.03], [0.0, 7.53, 24.51], [4.85, 5.38, 24.94], [0.13, 3.3, 25.43], [4.89, 1.18, 25.74], [2.92, 10.17, 26.05], [1.5, 7.89, 26.67], [3.76, 5.93, 27.43], [1.92, 3.72, 27.36], [3.47, 1.55, 27.89], [4.66, 10.71, 28.18], [5.92, 8.45, 28.33], [4.86, 6.74, 29.83], [6.21, 4.56, 28.98], [4.93, 2.31, 29.89], [0.96, 1.13, 30.62], [1.46, 16.5, 6.73], [2.65, 14.82, 8.06], [1.7, 12.4, 7.71], [5.95, 21.71, 9.04], [4.65, 19.51, 8.78], [0.17, 17.35, 9.01], [4.66, 15.2, 9.66], [0.07, 13.02, 9.92], [1.7, 22.0, 10.52], [3.18, 19.8, 10.93], [1.65, 17.73, 11.35], [3.18, 15.62, 11.79], [1.57, 13.58, 12.23], [3.16, 11.34, 12.64], [4.63, 20.43, 13.06], [0.0, 18.29, 13.49], [4.74, 16.05, 13.85], [0.0, 14.01, 14.33], [4.85, 11.86, 14.76], [3.16, 20.96, 15.18], [1.58, 18.91, 15.67], [3.16, 16.67, 16.03], [1.47, 14.53, 16.46], [3.16, 12.39, 16.88], [4.74, 21.39, 17.24], [6.32, 19.34, 17.73], [4.85, 17.19, 18.15], [0.0, 15.05, 18.58], [4.74, 13.0, 19.06], [3.16, 22.0, 19.42], [1.47, 19.86, 19.85], [3.16, 17.72, 20.27], [1.58, 15.48, 20.64], [3.16, 13.43, 21.12], [1.69, 11.29, 21.55], [0.0, 20.38, 21.97], [4.74, 18.33, 22.45], [0.0, 16.1, 22.82], [4.63, 13.95, 23.24], [0.0, 11.81, 23.67], [1.58, 20.81, 24.03], [3.16, 18.76, 24.51], [1.69, 16.62, 24.94], [3.14, 14.49, 25.36], [1.47, 12.51, 25.86], [0.1, 21.43, 26.34], [4.68, 19.22, 26.62], [0.11, 16.93, 27.19], [4.49, 14.96, 27.54], [6.12, 12.91, 27.87], [1.81, 22.04, 28.46], [2.69, 19.62, 28.22], [1.17, 18.07, 29.45], [2.22, 15.55, 29.16], [0.85, 13.33, 30.16], [3.04, 11.69, 30.08], [6.16, 12.8, 49.29], [6.16, 8.75, 49.29], [1.95, 12.69, 48.62], [1.95, 8.86, 48.63], [3.24, 14.52, 48.44], [5.42, 14.52, 48.28], [5.46, 10.78, 48.08], [2.94, 10.77, 48.0], [6.06, 14.52, 46.21], [2.23, 14.52, 46.16], [2.26, 10.78, 45.96], [0.12, 10.78, 45.83], [5.36, 12.67, 45.07], [5.36, 8.89, 45.07], [3.07, 12.51, 44.98], [3.07, 9.05, 44.98], [6.22, 12.8, 42.92], [6.22, 8.75, 42.92], [2.2, 12.63, 42.84], [2.2, 8.92, 42.84], [3.28, 14.52, 42.03], [5.43, 14.52, 41.91], [5.41, 10.78, 41.75], [2.93, 10.78, 41.69], [6.09, 14.52, 39.88], [2.25, 14.52, 39.82], [2.27, 10.78, 39.66], [0.12, 10.78, 39.54], [5.35, 12.67, 38.74], [5.36, 8.89, 38.74], [3.06, 12.5, 38.66], [3.06, 9.05, 38.66], [6.28, 12.79, 36.6], [6.22, 8.76, 36.58], [2.25, 12.63, 36.49], [2.19, 8.86, 36.52], [3.34, 14.52, 35.73], [5.49, 14.52, 35.61], [5.49, 10.8, 35.36], [3.0, 10.72, 35.44], [6.22, 14.54, 33.59], [2.39, 14.52, 33.48], [2.47, 10.73, 33.37], [0.31, 10.8, 33.15], [5.71, 12.71, 32.29], [5.33, 9.0, 32.82], [3.42, 12.47, 32.54], [3.17, 9.06, 32.26], [6.16, 5.31, 49.29], [6.16, 1.26, 49.29], [1.95, 5.2, 48.62], [1.95, 1.36, 48.63], [3.24, 7.03, 48.44], [5.42, 7.03, 48.28], [5.46, 3.28, 48.08], [2.94, 3.28, 48.0], [6.06, 7.03, 46.21], [2.23, 7.03, 46.16], [2.26, 3.29, 45.96], [0.12, 3.29, 45.83], [5.36, 5.18, 45.07], [5.36, 1.39, 45.07], [3.07, 5.01, 44.98], [3.07, 1.56, 44.98], [6.22, 5.31, 42.92], [6.22, 1.26, 42.92], [2.2, 5.14, 42.84], [2.2, 1.43, 42.84], [3.28, 7.03, 42.03], [5.43, 7.03, 41.91], [5.41, 3.28, 41.75], [2.93, 3.28, 41.69], [6.09, 7.03, 39.88], [2.25, 7.03, 39.82], [2.27, 3.28, 39.66], [0.12, 3.29, 39.54], [5.35, 5.18, 38.74], [5.36, 1.39, 38.74], [3.06, 5.01, 38.66], [3.06, 1.56, 38.66], [6.2, 5.32, 36.59], [6.16, 1.28, 36.58], [2.17, 5.19, 36.53], [2.13, 1.43, 36.53], [3.27, 7.02, 35.65], [5.42, 7.04, 35.58], [5.27, 3.3, 35.47], [2.79, 3.3, 35.38], [6.1, 7.0, 33.53], [2.31, 7.02, 33.39], [2.07, 3.29, 33.36], [6.22, 3.31, 33.22], [5.01, 5.17, 32.74], [5.06, 1.45, 32.38], [2.85, 4.92, 32.23], [2.7, 1.46, 32.45], [6.16, 20.29, 49.29], [6.16, 16.24, 49.29], [1.95, 20.18, 48.62], [1.95, 16.35, 48.63], [3.24, 22.01, 48.44], [5.42, 22.01, 48.28], [5.46, 18.27, 48.08], [2.94, 18.27, 48.0], [6.06, 22.02, 46.21], [2.23, 22.02, 46.16], [2.26, 18.27, 45.96], [0.12, 18.27, 45.83], [5.36, 20.16, 45.07], [5.36, 16.38, 45.07], [3.07, 20.0, 44.98], [3.07, 16.54, 44.98], [6.22, 20.29, 42.92], [6.22, 16.24, 42.92], [2.2, 20.13, 42.84], [2.2, 16.41, 42.84], [3.28, 22.01, 42.03], [5.43, 22.01, 41.91], [5.41, 18.27, 41.75], [2.93, 18.27, 41.69], [6.09, 22.01, 39.88], [2.25, 22.01, 39.82], [2.27, 18.27, 39.66], [0.12, 18.27, 39.54], [5.35, 20.16, 38.74], [5.36, 16.38, 38.74], [3.06, 19.99, 38.66], [3.06, 16.54, 38.66], [6.19, 20.31, 36.56], [6.26, 16.25, 36.61], [2.17, 20.12, 36.51], [2.23, 16.39, 36.5], [3.22, 22.02, 35.77], [5.35, 22.04, 35.58], [5.41, 18.25, 35.41], [2.91, 18.27, 35.36], [5.95, 22.09, 33.5], [2.12, 21.87, 33.6], [2.33, 18.25, 33.29], [0.14, 18.28, 33.15], [5.17, 20.08, 32.88], [5.24, 16.43, 32.9], [3.03, 20.0, 32.3], [3.12, 16.53, 32.3]], "largest_force_eV_per_A": 0.026}, "notes_on_the_results": {"warnings": ["The interface has rearranged, moving an atom of Ag in AgGaTe₂ by 1.5 Å. The work includes that, and another search could end elsewhere."]}, "run_times": ["structure search with the learned potential PET-MAD and D3 (256 atoms): 618 s on 16 vCPUs (AMD EPYC).", "r²SCAN+rVV10 potentials and edges of a bulk crystal in our DFT code, 2 runs (8 to 16 atoms): 8 to 19 s each on 16 vCPUs (AMD EPYC, Intel Xeon).", "HSE06 band edges of a bulk crystal in our DFT code, 2 runs (8 to 16 atoms): 13 to 22 s each on 16 vCPUs (AMD EPYC, Intel Xeon).", "r²SCAN+rVV10 relaxation of a slab in our DFT code, 2 runs (256 atoms): 503 to 636 s each on 60 vCPUs (AMD EPYC).", "r²SCAN+rVV10 single point of a slab in our DFT code, 2 runs (256 atoms): 244 to 271 s each on 60 vCPUs (AMD EPYC).", "r²SCAN+rVV10 relaxation of a slab in our DFT code, 3 runs (112 to 144 atoms): 191 to 665 s each on 16 vCPUs (AMD EPYC, Intel Xeon).", "r²SCAN+rVV10 single point of a slab in our DFT code, 3 runs (112 to 144 atoms): 94 to 394 s each on 16 vCPUs (AMD EPYC, Intel Xeon)."]}